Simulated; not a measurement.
{"material": "P2₁/c Pt₅Se₄(001) on I4₁/a ZrGeO₄(001)", "family": "metals on semiconductors and insulators", "design": {"substrate": "ZrGeO4", "film": "Pt5Se4", "fit": 1}, "method": "One abrupt interface between two stoichiometric slabs in vacuum, at 0 K, with the film strained to the substrate. Indices are on the axes of each space group's standard setting. Each crystal was relaxed beforehand in r²SCAN+rVV10 in VASP. The learned potential PET-MAD ranked its faces and endings, and with D3 chose the arrangement, and but for magnetic metals and some other magnets set the film's thinning and inner displacements and each slab's far face, which DFT holds as they are. r²SCAN+rVV10 in our DFT code (PAW, 480 eV, dipole correction) relaxed up to 6 Å on each side of the interface, and the same atoms of each slab alone, for up to three pairs of endings. The values are those of the pair with the highest work of separation less the cost of its two cuts, which is the potential's less what the bare slabs gain in DFT. Band edges are those of the unstrained bulk crystals in HSE06, plus any spin–orbit shift from r²SCAN in VASP, lined up by the atoms' potentials in each slab's middle, and followed to the interface along any field there.", "check_against_measurements": {"summary": "The barriers were compared with published measurements on 249 pairs, whatever face was measured and with a pair's two barriers related by its measured gap, and were 0.45 eV off for electrons and 0.53 for holes (root mean square), with the largest misses on wide gaps. Their differences between two substrates under one metal beat predicting none, though for electrons only narrowly without the gaps of over 5 eV, but those between two metals on one substrate didn't: they were 0.44 eV off against 0.38, though 70% of those measured at 0.2 eV or more had the right sign. The works were compared with those of 62 pairs, mostly from liquid drops on ceramics or glass and then raised by 28% (the median by which the solid metals' calculated surface energies exceed their liquids' measured surface tensions), and were 0.76 J/m² too high on average, most of all on nitrides, SiC and diamond, and their differences were worse than predicting none (1.04 against 0.54 J/m²). The dipole is unchecked. Where two metals' barriers were calculated to differ by 0.65 eV or more, the measured difference was typically a third of that, so a ranking of metals is the calculation's, and may not hold in real contacts. The 25 electron barriers that were calculated at 0.6 eV or less, with 1.5 eV or more for holes, were 0.5 eV too low on average. About a fifth of the library was added after this comparison: most of its magnets, ordered alloys and semimetals, every crystal of over 24 atoms, and those with Pr, Nd or a noble gas. Eleven electron barriers with those metals, seven of them Cr's, were then 0.77 eV off, or 0.43 without Cr on BN, which was 2.2 eV too low. Three more were stopped unfinished.", "properties": {"electron barrier": {"bar": "missed, with an error in a change of substrate of 0.63 eV, against a bar of 0.40 and 1.31 for predicting no change", "least_change_taken_as_resolved": "0.65 eV"}, "hole barrier": {"bar": "missed, with an error in a change of substrate of 0.80 eV, against a bar of 0.40 and 1.71 for predicting no change", "least_change_taken_as_resolved": "0.8 eV"}}, "failed": {"a barrier's change between two metals on one substrate": "an error of 0.44 eV, against a bar of 0.40 and 0.38 for predicting no change", "work of separation": "an error in a change of 1.04 J/m², against a bar of 0.45 and 0.54 for predicting no change"}}, "known_limit": "Against measurements of liquid metals on crystals with a gap, this method's works of separation did worse than predicting no change. They are those of ideal, clean faces, and can be many times the measured ones, above all on diamond, SiC and nitrides. Our DFT code often warns that a k-mesh, which is shifted off Γ, lacks the crystal's symmetry. For 107 bulk crystals with that warning, the HSE06 gaps were within 0.1 eV of VASP's. Its effect on the slabs is untested.", "warnings": ["Nothing tests how far the two crystals would react in time, or whether this interface could be grown. Other faces, endings or oxygen contents can give very different values."], "substrate": {"formula": "ZrGeO4", "space_group": "I4_1/a", "lattice_lengths_A": [4.869, 4.869, 10.553], "face": "(001)", "cells_in_the_ending": 1, "outer_planes_before_relaxing": "O₂, ZrGe at 0.9 Å, O₂ at 1.7 Å, O₂ at 2.6 Å", "on_the_relaxed_bare_face": "each element's outermost atom lies at a depth of 0.0 Å for O, 0.7 Å for Ge and 1.0 Å for Zr", "hse06_gap_eV": 5.82, "r2scan_rvv10_gap_without_spin_orbit_coupling_eV": 4.63, "spin_orbit_coupling_included": true, "bare_ionisation_energy_eV": 8.81, "bare_electron_affinity_eV": 2.99}, "film": {"formula": "Pt5Se4", "space_group": "P2_1/c", "lattice_lengths_A": [6.603, 4.636, 11.174], "face": "(001)", "cells_in_the_ending": 1, "outer_planes_before_relaxing": "Pt, Se₂ at 0.3 Å, Pt₃ at 1.9 Å", "on_the_relaxed_bare_face": "each element's outermost atom lies at a depth of 0.0 Å for Pt and 0.0 Å for Se", "note": "The lattice lengths are the unstrained crystal's, and the bare levels the strained film's.", "bare_work_function_eV": 5.42}, "fit": "3 cells of Pt₅Se₄(001) on 4 of ZrGeO₄(001), with [100] along [110], in 94.8 Å² and 249 atoms; the film is strained by +4.3% and −1.0% in the plane and −1.3% along its normal", "values": {"electron_barrier_eV": 2.25, "hole_barrier_eV": 3.57, "work_of_separation_J_per_m2": 0.47, "shortest_distance_across_A": 2.32, "interface_dipole_eV": 0.18}, "standard_errors": {}, "definitions": {"electron_barrier_eV": "The substrate's conduction edge less the Fermi level.", "hole_barrier_eV": "The Fermi level less the substrate's valence edge.", "work_of_separation_J_per_m2": "The energy to part the interface into two relaxed slabs, with the film still strained.", "shortest_distance_across_A": "The shortest distance between an atom of the substrate and one of the film.", "interface_dipole_eV": "How far joining raises the film's levels against the substrate's, from where a common vacuum level puts them."}, "search": ["the learned potential PET-MAD, with D3's dispersion, relaxed 32 placings, and has a work of separation of 0.56 J/m² for this one", "ZrGeO₄ ends, before relaxing and in one cell of its face, in O₂, ZrGe at 0.9 Å, O₂ at 1.7 Å, O₂ at 2.6 Å", "Pt₅Se₄ ends, before relaxing and in one cell of its face, in Pt, Se₂ at 0.3 Å, Pt₃ at 1.9 Å"], "other_endings": [], "bonding": "shortest distance across 2.32 Å (Pt–O, the film's atom first); contacts within 1.17 times their covalent radii and 0.7 Å of both atoms' shortest: Pt–O 2.1 per nm² at 2.32 Å", "structure": {"cell_A": [[4.869, 4.869, 0.0], [-9.737, 9.737, 0.0], [0.0, 0.0, 48.0]], "symbols": "O O Zr Ge O O O O Zr Ge O O O O Zr Ge O O O O Zr Ge O O O O Zr Ge O O O O Zr Ge O O O O Zr Ge O O O O Zr Ge O O O O Zr Ge O O O O Zr Ge O O O O Zr Ge O O O O Zr Ge O O O O Zr Ge O O O O Zr Ge O O O O Zr Ge O O O O Zr Ge O O O O Zr Ge O O O O Zr Ge O O O O Zr Ge O O O O Zr Ge O O O O Zr Ge O O O O Zr Ge O O O O Zr Ge O O O O Zr Ge O O O O Zr Ge O O O O Zr Ge O O O O Zr Ge O O O O Zr Ge O O Pt Se Se Pt Pt Pt Se Se Pt Pt Se Se Pt Pt Pt Se Se Pt Pt Se Se Pt Pt Pt Se Se Pt Pt Se Se Pt Pt Pt Se Se Pt Pt Se Se Pt Pt Pt Se Se Pt Pt Se Se Pt Pt Pt Se Se Pt Pt Se Se Pt Pt Pt Se Se Pt Pt Se Se Pt Pt Pt Se Se Pt Pt Se Se Pt Pt Pt Se Se Pt", "substrate_atoms": 168, "positions_from_the_learned_potential_A": [[-1.05, 8.5, 7.02], [-3.83, 6.1, 7.02], [-2.44, 7.3, 7.98], [-0.0, 9.74, 7.75], [-1.25, 5.75, 8.69], [-3.62, 8.85, 8.69], [-3.55, 6.46, 9.72], [-1.32, 8.14, 9.72], [-2.43, 9.74, 10.54], [-0.0, 7.3, 10.55], [-4.03, 8.61, 11.4], [-0.84, 6.0, 11.4], [-3.27, 6.01, 12.32], [-1.59, 8.6, 12.32], [-4.87, 4.87, 13.19], [-2.43, 7.3, 13.19], [-3.73, 8.14, 14.05], [-1.14, 6.46, 14.05], [-1.14, 8.9, 14.96], [-3.73, 5.71, 14.96], [-4.87, 7.3, 15.82], [-2.43, 4.87, 15.82], [-1.59, 6.17, 16.69], [-3.27, 8.44, 16.69], [-0.84, 8.44, 17.6], [-4.03, 6.17, 17.6], [-2.43, 7.3, 18.46], [-4.87, 4.87, 18.46], [-1.3, 5.71, 19.33], [-3.57, 8.9, 19.33], [-3.55, 6.46, 20.26], [-1.3, 8.14, 20.26], [-2.43, 9.74, 21.08], [-0.0, 7.3, 21.11], [-4.02, 8.62, 21.9], [-0.84, 5.98, 21.96], [-3.32, 6.03, 22.99], [-1.56, 8.58, 22.93], [-0.03, 9.74, 23.67], [-2.44, 7.32, 23.85], [-3.7, 8.35, 24.55], [-1.18, 6.35, 24.61], [-5.92, 8.5, 7.02], [-3.83, 10.97, 7.02], [-2.44, 12.17, 7.98], [-4.87, 9.74, 7.75], [-1.25, 10.62, 8.69], [-8.49, 8.85, 8.69], [-3.55, 11.33, 9.72], [-6.19, 8.14, 9.72], [-7.3, 9.74, 10.54], [-4.87, 7.3, 10.55], [-4.03, 13.48, 11.4], [-5.71, 6.0, 11.4], [-3.27, 10.87, 12.32], [-6.46, 8.6, 12.32], [-4.87, 9.74, 13.19], [-2.43, 12.17, 13.19], [-3.73, 13.01, 14.05], [-6.01, 6.46, 14.05], [-6.01, 8.9, 14.96], [-3.73, 10.58, 14.96], [-4.87, 12.17, 15.82], [-2.43, 9.74, 15.82], [-1.59, 11.03, 16.69], [-8.14, 8.44, 16.69], [-5.71, 8.44, 17.6], [-4.03, 11.03, 17.6], [-2.43, 12.17, 18.46], [-4.87, 9.74, 18.46], [-1.3, 10.58, 19.33], [-8.44, 8.9, 19.33], [-3.56, 11.33, 20.25], [-6.18, 8.14, 20.25], [-7.31, 9.74, 21.08], [-4.87, 7.3, 21.08], [-4.04, 13.48, 21.94], [-5.7, 5.99, 21.94], [-3.32, 10.93, 22.92], [-6.42, 8.54, 22.91], [-4.87, 9.73, 23.59], [-7.3, 7.3, 23.83], [-3.62, 13.22, 24.62], [-6.1, 6.25, 24.62], [-5.92, 13.37, 7.02], [1.04, 1.23, 7.02], [2.43, 2.43, 7.98], [-4.87, 14.6, 7.75], [-6.11, 10.62, 8.69], [1.25, 3.98, 8.69], [1.32, 1.59, 9.72], [-6.19, 13.01, 9.72], [2.43, 4.87, 10.54], [-4.87, 12.17, 10.55], [0.84, 3.74, 11.4], [-5.71, 10.86, 11.4], [-8.14, 10.87, 12.32], [3.27, 3.73, 12.32], [0.0, 0.0, 13.19], [2.43, 2.43, 13.19], [1.14, 3.27, 14.05], [-6.01, 11.33, 14.05], [3.73, 4.03, 14.96], [-8.6, 10.58, 14.96], [-0.0, 2.43, 15.82], [-7.3, 9.74, 15.82], [-6.46, 11.03, 16.69], [1.59, 3.57, 16.69], [-5.71, 13.31, 17.6], [0.84, 1.3, 17.6], [2.43, 2.43, 18.46], [0.0, 0.0, 18.46], [-6.17, 10.58, 19.33], [1.3, 4.03, 19.33], [1.3, 1.6, 20.26], [-6.18, 13.02, 20.27], [2.44, 4.87, 21.1], [-4.86, 12.17, 21.08], [0.84, 3.76, 21.96], [-5.72, 10.86, 21.9], [-8.17, 10.89, 22.93], [3.32, 3.71, 22.99], [-9.71, 9.73, 23.68], [-7.3, 12.15, 23.84], [1.18, 3.39, 24.6], [-6.04, 11.12, 24.54], [-1.05, 3.63, 7.02], [1.04, 6.1, 7.02], [2.43, 7.3, 7.98], [-0.0, 4.87, 7.75], [3.62, 5.75, 8.69], [-3.62, 3.98, 8.69], [1.32, 6.46, 9.72], [-1.32, 3.28, 9.72], [-2.43, 4.87, 10.54], [-0.0, 2.43, 10.55], [0.84, 8.61, 11.4], [-0.84, 1.13, 11.4], [1.59, 6.01, 12.32], [-1.59, 3.73, 12.32], [0.0, 4.87, 13.19], [2.43, 7.3, 13.19], [1.14, 8.14, 14.05], [-1.14, 1.59, 14.05], [-1.14, 4.03, 14.96], [1.14, 5.71, 14.96], [-0.0, 7.3, 15.82], [2.43, 4.87, 15.82], [3.27, 6.17, 16.69], [-3.27, 3.57, 16.69], [-0.84, 3.57, 17.6], [0.84, 6.17, 17.6], [-2.43, 2.43, 18.46], [0.0, 4.87, 18.46], [3.57, 5.71, 19.33], [-3.57, 4.03, 19.33], [1.31, 6.46, 20.28], [-1.31, 3.28, 20.28], [-2.43, 4.87, 21.1], [0.0, 2.44, 21.11], [0.85, 8.59, 21.98], [-0.86, 1.15, 21.98], [1.57, 6.03, 23.02], [-1.57, 3.72, 23.01], [0.0, 4.87, 23.73], [-2.43, 2.44, 23.88], [1.17, 8.27, 24.69], [-1.14, 1.49, 24.68], [-4.66, 14.29, 40.97], [-7.14, 9.88, 40.98], [-3.81, 10.56, 40.88], [-6.58, 8.11, 39.3], [-4.36, 12.34, 39.27], [-7.05, 11.86, 39.36], [-4.93, 14.25, 37.77], [-6.49, 10.02, 37.79], [-4.08, 10.47, 37.46], [-8.13, 9.67, 35.81], [2.1, 2.35, 35.5], [-3.77, 12.15, 35.44], [-6.25, 9.39, 33.95], [4.57, 5.1, 33.94], [-5.7, 12.16, 33.91], [-8.18, 9.41, 32.43], [-4.32, 9.48, 32.37], [-3.82, 11.89, 32.06], [-7.88, 11.11, 30.4], [-5.48, 11.6, 30.12], [-7.02, 7.31, 30.12], [-4.9, 9.73, 28.6], [-7.6, 9.21, 28.62], [-5.38, 13.53, 28.56], [-8.16, 10.96, 27.0], [-4.78, 11.68, 27.02], [-7.26, 7.28, 26.91], [-1.41, 11.04, 40.97], [-3.89, 6.63, 40.98], [-0.57, 7.32, 40.88], [-3.33, 4.86, 39.3], [-1.12, 9.1, 39.27], [-3.8, 8.61, 39.36], [-1.68, 11.01, 37.77], [-3.25, 6.78, 37.79], [-0.84, 7.23, 37.46], [-4.89, 6.43, 35.81], [-4.39, 8.84, 35.5], [-0.53, 8.9, 35.44], [-3.01, 6.15, 33.95], [-1.92, 11.59, 33.94], [-2.45, 8.91, 33.91], [-4.94, 6.17, 32.43], [-1.07, 6.23, 32.37], [-0.57, 8.64, 32.06], [-4.61, 7.82, 30.44], [-2.2, 8.29, 30.08], [-3.75, 4.03, 30.09], [-1.62, 6.47, 28.49], [-4.31, 5.91, 28.61], [-2.1, 10.22, 28.58], [-4.87, 7.77, 27.14], [-1.51, 8.48, 26.91], [-3.98, 4.11, 26.78], [1.83, 7.8, 40.97], [-0.65, 3.39, 40.98], [2.68, 4.07, 40.88], [-0.09, 1.62, 39.3], [2.13, 5.85, 39.27], [-0.56, 5.37, 39.36], [1.57, 7.76, 37.77], [-0.0, 3.53, 37.79], [2.41, 3.98, 37.46], [-1.64, 3.18, 35.81], [-1.14, 5.59, 35.5], [2.72, 5.66, 35.44], [0.24, 2.9, 33.95], [1.32, 8.35, 33.94], [0.79, 5.67, 33.91], [-1.69, 2.92, 32.43], [2.17, 2.98, 32.37], [2.67, 5.39, 32.06], [-1.35, 4.6, 30.39], [1.05, 5.07, 30.06], [-0.55, 0.87, 30.06], [1.58, 3.21, 28.49], [-1.09, 2.75, 28.55], [1.14, 6.97, 28.52], [-1.56, 4.53, 26.96], [1.63, 5.19, 26.87], [4.04, 5.58, 26.75]], "relaxed_positions_A": [[-1.05, 8.5, 7.02], [-3.83, 6.1, 7.02], [-2.44, 7.3, 7.98], [-0.0, 9.74, 7.75], [-1.25, 5.75, 8.69], [-3.62, 8.85, 8.69], [-3.55, 6.46, 9.72], [-1.32, 8.14, 9.72], [-2.43, 9.74, 10.54], [-0.0, 7.3, 10.55], [-4.03, 8.61, 11.4], [-0.84, 6.0, 11.4], [-3.27, 6.01, 12.32], [-1.59, 8.6, 12.32], [-4.87, 4.87, 13.19], [-2.43, 7.3, 13.19], [-3.73, 8.14, 14.05], [-1.14, 6.46, 14.05], [-1.14, 8.9, 14.96], [-3.73, 5.71, 14.96], [-4.87, 7.3, 15.82], [-2.43, 4.87, 15.82], [-1.59, 6.17, 16.69], [-3.27, 8.44, 16.69], [-0.84, 8.44, 17.6], [-4.03, 6.17, 17.6], [-2.43, 7.3, 18.46], [-4.87, 4.87, 18.46], [-1.3, 5.71, 19.33], [-3.57, 8.9, 19.33], [-3.56, 6.46, 20.25], [-1.29, 8.14, 20.25], [-2.43, 9.74, 21.1], [0.0, 7.3, 21.11], [-4.02, 8.62, 21.9], [-0.83, 5.98, 21.95], [-3.32, 6.04, 22.97], [-1.56, 8.56, 22.92], [-0.01, 9.73, 23.68], [-2.43, 7.32, 23.87], [-3.7, 8.35, 24.55], [-1.18, 6.33, 24.61], [-5.92, 8.5, 7.02], [-3.83, 10.97, 7.02], [-2.44, 12.17, 7.98], [-4.87, 9.74, 7.75], [-1.25, 10.62, 8.69], [-8.49, 8.85, 8.69], [-3.55, 11.33, 9.72], [-6.19, 8.14, 9.72], [-7.3, 9.74, 10.54], [-4.87, 7.3, 10.55], [-4.03, 13.48, 11.4], [-5.71, 6.0, 11.4], [-3.27, 10.87, 12.32], [-6.46, 8.6, 12.32], [-4.87, 9.74, 13.19], [-2.43, 12.17, 13.19], [-3.73, 13.01, 14.05], [-6.01, 6.46, 14.05], [-6.01, 8.9, 14.96], [-3.73, 10.58, 14.96], [-4.87, 12.17, 15.82], [-2.43, 9.74, 15.82], [-1.59, 11.03, 16.69], [-8.14, 8.44, 16.69], [-5.71, 8.44, 17.6], [-4.03, 11.03, 17.6], [-2.43, 12.17, 18.46], [-4.87, 9.74, 18.46], [-1.3, 10.58, 19.33], [-8.44, 8.9, 19.33], [-3.56, 11.33, 20.24], [-6.17, 8.14, 20.24], [-7.31, 9.74, 21.11], [-4.87, 7.3, 21.09], [-4.04, 13.49, 21.94], [-5.7, 5.98, 21.92], [-3.31, 10.93, 22.92], [-6.41, 8.53, 22.91], [-4.86, 9.73, 23.62], [-7.29, 7.3, 23.85], [-3.62, 13.23, 24.61], [-6.07, 6.25, 24.58], [-5.92, 13.37, 7.02], [1.04, 1.23, 7.02], [2.43, 2.43, 7.98], [-4.87, 14.6, 7.75], [-6.11, 10.62, 8.69], [1.25, 3.98, 8.69], [1.32, 1.59, 9.72], [-6.19, 13.01, 9.72], [2.43, 4.87, 10.54], [-4.87, 12.17, 10.55], [0.84, 3.74, 11.4], [-5.71, 10.86, 11.4], [-8.14, 10.87, 12.32], [3.27, 3.73, 12.32], [0.0, 0.0, 13.19], [2.43, 2.43, 13.19], [1.14, 3.27, 14.05], [-6.01, 11.33, 14.05], [3.73, 4.03, 14.96], [-8.6, 10.58, 14.96], [0.0, 2.43, 15.82], [-7.3, 9.74, 15.82], [-6.46, 11.03, 16.69], [1.59, 3.57, 16.69], [-5.71, 13.31, 17.6], [0.84, 1.3, 17.6], [2.43, 2.43, 18.46], [0.0, 0.0, 18.46], [-6.17, 10.58, 19.33], [1.3, 4.03, 19.33], [1.3, 1.59, 20.25], [-6.18, 13.02, 20.26], [2.44, 4.87, 21.13], [-4.86, 12.18, 21.1], [0.85, 3.76, 21.95], [-5.71, 10.85, 21.9], [-8.18, 10.9, 22.93], [3.33, 3.7, 22.99], [-9.72, 9.74, 23.72], [-7.3, 12.15, 23.87], [1.18, 3.39, 24.61], [-6.04, 11.11, 24.55], [-1.05, 3.63, 7.02], [1.04, 6.1, 7.02], [2.43, 7.3, 7.98], [-0.0, 4.87, 7.75], [3.62, 5.75, 8.69], [-3.62, 3.98, 8.69], [1.32, 6.46, 9.72], [-1.32, 3.28, 9.72], [-2.43, 4.87, 10.54], [-0.0, 2.43, 10.55], [0.84, 8.61, 11.4], [-0.84, 1.13, 11.4], [1.59, 6.01, 12.32], [-1.59, 3.73, 12.32], [0.0, 4.87, 13.19], [2.43, 7.3, 13.19], [1.14, 8.14, 14.05], [-1.14, 1.59, 14.05], [-1.14, 4.03, 14.96], [1.14, 5.71, 14.96], [0.0, 7.3, 15.82], [2.43, 4.87, 15.82], [3.27, 6.17, 16.69], [-3.27, 3.57, 16.69], [-0.84, 3.57, 17.6], [0.84, 6.17, 17.6], [-2.43, 2.43, 18.46], [0.0, 4.87, 18.46], [3.57, 5.71, 19.33], [-3.57, 4.03, 19.33], [1.31, 6.46, 20.26], [-1.3, 3.28, 20.26], [-2.42, 4.87, 21.13], [0.01, 2.44, 21.12], [0.86, 8.59, 21.96], [-0.85, 1.14, 21.97], [1.57, 6.03, 22.99], [-1.56, 3.72, 22.98], [0.01, 4.87, 23.75], [-2.42, 2.44, 23.87], [1.17, 8.27, 24.65], [-1.15, 1.51, 24.66], [-4.67, 14.31, 41.02], [-7.15, 9.89, 41.03], [-3.83, 10.58, 40.94], [-6.59, 8.13, 39.36], [-4.37, 12.36, 39.33], [-7.06, 11.88, 39.41], [-4.94, 14.27, 37.83], [-6.51, 10.04, 37.84], [-4.1, 10.49, 37.51], [-8.14, 9.69, 35.87], [2.09, 2.37, 35.56], [-3.78, 12.17, 35.49], [-6.26, 9.41, 34.01], [4.56, 5.12, 33.99], [-5.71, 12.18, 33.97], [-8.19, 9.43, 32.49], [-4.33, 9.49, 32.42], [-3.83, 11.9, 32.11], [-7.92, 11.12, 30.45], [-5.52, 11.57, 30.16], [-7.06, 7.33, 30.16], [-4.94, 9.71, 28.63], [-7.65, 9.21, 28.65], [-5.43, 13.53, 28.65], [-8.2, 10.95, 27.04], [-4.85, 11.69, 27.09], [-7.34, 7.26, 26.93], [-1.42, 11.06, 41.02], [-3.9, 6.65, 41.03], [-0.58, 7.34, 40.94], [-3.34, 4.88, 39.36], [-1.13, 9.12, 39.33], [-3.82, 8.63, 39.41], [-1.69, 11.03, 37.83], [-3.26, 6.8, 37.84], [-0.85, 7.25, 37.51], [-4.9, 6.44, 35.87], [-4.4, 8.86, 35.56], [-0.54, 8.92, 35.49], [-3.02, 6.17, 34.01], [-1.93, 11.61, 33.99], [-2.47, 8.93, 33.97], [-4.95, 6.18, 32.49], [-1.08, 6.25, 32.42], [-0.58, 8.66, 32.11], [-4.66, 7.84, 30.48], [-2.24, 8.3, 30.12], [-3.78, 4.04, 30.14], [-1.67, 6.48, 28.54], [-4.37, 5.9, 28.68], [-2.16, 10.23, 28.62], [-4.95, 7.73, 27.17], [-1.57, 8.49, 26.95], [-4.05, 4.13, 26.82], [1.82, 7.82, 41.02], [-0.66, 3.4, 41.03], [2.67, 4.09, 40.94], [-0.1, 1.64, 39.36], [2.12, 5.87, 39.33], [-0.57, 5.38, 39.41], [1.55, 7.78, 37.83], [-0.01, 3.55, 37.84], [2.4, 4.0, 37.51], [-1.65, 3.2, 35.87], [-1.15, 5.61, 35.56], [2.71, 5.67, 35.49], [0.23, 2.92, 34.01], [1.31, 8.36, 33.99], [0.78, 5.68, 33.97], [-1.7, 2.94, 32.49], [2.16, 3.0, 32.42], [2.66, 5.41, 32.11], [-1.38, 4.61, 30.44], [1.02, 5.07, 30.09], [-0.57, 0.89, 30.13], [1.53, 3.21, 28.53], [-1.14, 2.72, 28.6], [1.1, 6.98, 28.56], [-1.63, 4.52, 27.03], [1.59, 5.21, 26.9], [4.02, 5.53, 26.8]], "largest_force_eV_per_A": 0.052}, "run_times": ["structure search with the learned potential PET-MAD and D3 (249 atoms): 609 s on 16 vCPUs (AMD EPYC).", "r²SCAN+rVV10 potentials and edges of a bulk crystal in our DFT code (12 atoms): 6 s on 16 vCPUs (AMD EPYC).", "HSE06 band edges of a bulk crystal in our DFT code (12 atoms): 14 s on 16 vCPUs (AMD EPYC).", "r²SCAN+rVV10 relaxation of a slab in our DFT code, 3 runs (81 to 249 atoms): 131 to 2,123 s each on 16 vCPUs (Intel Xeon).", "r²SCAN+rVV10 single point of a slab in our DFT code (249 atoms): 527 s on 60 vCPUs (Intel Xeon).", "r²SCAN+rVV10 single point of a slab in our DFT code, 2 runs (81 to 168 atoms): 90 to 128 s each on 16 vCPUs (AMD EPYC, Intel Xeon)."]}